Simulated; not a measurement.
{"material": "amorphous Ge₄₀Si₁₄Se₂₄.₄Te₂₁.₆", "family": "chalcogenide glasses", "design": {"Ge": 40, "As": 0, "Sb": 0, "Si": 14, "Ga": 0, "chalcogens": {"Se": 53, "Te": 47}}, "nominal_atomic_percent": {"Ge": 40, "Si": 14, "Se": 24.38, "Te": 21.62}, "method": "One small cell of this glass, which a learned potential quenched from the melt. r²SCAN-D3 in the DFT code relaxed the atoms without spin, in a cell whose volume the potential had set, and HSE06 was run on the result. A gap lies between a cell's highest filled and lowest empty levels at Γ. The gap without tail states leaves about four orbitals per hundred atoms out of each band. The formation energy is from the elements' crystals, with no correction. The quench is many orders of magnitude faster than any real melt's, and the glass has no hydrogen or pores, so a deposited film may be denser or lighter. This composition may crystallise or unmix when it is really melted. In tests r²SCAN-D3 lowered the potential's resting cells by 20 to 75 meV/atom, so the potential's structures are approximate.", "check_against_measurements": "None of these values has been checked against measurements.", "atoms_in_the_cell": {"Ge": 32, "Se": 19, "Si": 11, "Te": 17}, "shows_crystalline_order": false, "formation_energy_ev_per_atom": -0.023, "r2scan_gap_ev": 0.468, "r2scan_gap_without_tail_states_ev": 1.195, "hse06_gap_ev": 0.659, "hse06_gap_without_tail_states_ev": 1.521, "relaxation": {"converged": true, "steps": 20, "energy_change_ev": -2.395, "largest_force_left_ev_per_angstrom": 0.048}, "structure_from_the_learned_potential": {"cubic_cell_side_angstrom": 13.201, "positions_angstrom": {"Ge": [[6.762, 7.095, 7.168], [8.251, 0.308, 11.021], [9.984, 3.583, 7.13], [1.664, 10.747, 10.814], [12.605, 10.035, 3.723], [12.034, 0.119, 1.002], [7.926, 0.833, 5.634], [6.842, 4.298, 12.369], [4.724, 12.938, 11.609], [1.111, 13.18, 10.965], [10.246, 5.414, 8.801], [10.46, 5.123, 11.305], [2.954, 9.276, 4.986], [1.323, 11.118, 4.941], [0.421, 11.897, 7.133], [2.331, 8.242, 7.148], [2.727, 0.946, 12.713], [4.35, 6.298, 0.138], [6.355, 9.817, 11.869], [5.955, 4.643, 1.593], [9.641, 9.159, 9.716], [11.473, 12.658, 6.156], [2.842, 8.741, 2.425], [1.019, 9.933, 8.503], [12.275, 7.514, 4.183], [10.503, 1.521, 2.564], [12.16, 10.776, 1.361], [4.72, 4.767, 8.751], [6.141, 4.722, 6.564], [0.46, 7.338, 12.897], [12.385, 6.594, 8.41], [8.468, 7.1, 8.956]], "Se": [[9.979, 9.125, 12.115], [5.065, 11.683, 7.162], [4.833, 2.485, 2.171], [11.965, 8.962, 8.712], [6.869, 8.751, 5.419], [11.95, 3.321, 5.752], [4.262, 1.761, 6.009], [3.149, 3.243, 11.939], [1.711, 3.404, 4.26], [10.697, 10.74, 4.995], [4.14, 10.794, 10.638], [8.467, 7.034, 1.453], [2.146, 7.316, 11.008], [0.578, 1.845, 1.26], [7.33, 6.578, 11.232], [2.201, 12.824, 3.503], [10.095, 1.728, 8.686], [4.705, 5.248, 4.686], [11.955, 5.834, 2.411]], "Si": [[3.993, 3.133, 4.168], [5.095, 10.174, 5.429], [0.818, 1.429, 3.529], [9.457, 13.197, 7.345], [5.675, 0.011, 5.557], [7.98, 3.275, 5.758], [9.305, 6.971, 12.477], [0.908, 5.757, 9.895], [11.881, 1.3, 4.603], [5.149, 3.431, 10.825], [9.769, 5.932, 2.999]], "Te": [[4.562, 7.512, 8.649], [8.541, 3.73, 3.273], [5.446, 11.742, 3.471], [8.431, 11.467, 8.971], [0.608, 6.417, 6.124], [9.149, 3.076, 12.371], [5.178, 8.701, 1.06], [1.342, 10.161, 0.412], [1.426, 0.671, 8.44], [2.207, 4.16, 8.373], [6.811, 12.261, 13.094], [2.126, 6.256, 1.703], [9.864, 7.102, 5.226], [5.885, 1.256, 9.688], [11.767, 0.2, 11.609], [12.972, 4.529, 11.836], [8.538, 13.163, 3.204]]}}, "structure_relaxed_by_dft": {"cubic_cell_side_angstrom": 13.201, "positions_angstrom": {"Ge": [[6.83, 7.174, 7.367], [8.314, 0.101, 10.68], [9.955, 3.561, 7.088], [1.287, 10.865, 10.84], [12.746, 10.26, 3.671], [11.958, 13.166, 1.152], [7.886, 0.909, 5.499], [6.869, 4.406, 12.405], [4.567, 12.956, 11.355], [0.945, 0.122, 11.008], [10.238, 5.337, 8.812], [10.551, 4.612, 11.246], [2.854, 9.152, 5.285], [1.396, 11.162, 5.136], [0.365, 11.996, 7.235], [2.194, 7.951, 7.452], [2.687, 0.959, 12.753], [4.287, 6.528, 0.334], [5.54, 9.609, 12.062], [5.951, 4.942, 1.764], [9.952, 9.398, 9.984], [11.5, 12.695, 6.034], [2.652, 8.857, 2.685], [0.773, 9.902, 8.493], [12.24, 7.739, 4.208], [10.549, 1.679, 2.445], [12.01, 10.614, 1.265], [4.763, 4.776, 8.749], [6.184, 4.842, 6.599], [0.545, 7.169, 13.033], [12.361, 6.514, 8.415], [8.729, 7.273, 8.991]], "Se": [[11.356, 8.081, 11.855], [4.821, 11.892, 7.268], [4.875, 2.697, 2.14], [11.721, 8.875, 8.216], [6.863, 8.954, 5.752], [11.922, 3.34, 5.756], [4.223, 1.814, 5.937], [3.28, 3.242, 11.838], [1.717, 3.437, 4.192], [10.691, 10.856, 4.759], [3.759, 10.766, 10.413], [8.751, 6.969, 1.231], [2.166, 7.202, 11.084], [0.486, 1.751, 1.283], [7.701, 6.728, 11.315], [2.222, 12.801, 3.567], [9.94, 1.729, 8.653], [4.688, 5.357, 4.787], [12.072, 5.854, 2.56]], "Si": [[3.998, 3.227, 4.146], [4.93, 10.219, 5.678], [0.83, 1.405, 3.54], [9.473, 0.06, 7.144], [5.645, 0.042, 5.601], [7.969, 3.364, 5.729], [9.791, 6.579, 12.403], [0.958, 5.717, 9.87], [11.857, 1.349, 4.502], [5.29, 3.444, 10.757], [9.862, 5.998, 3.006]], "Te": [[4.908, 7.408, 9.093], [8.431, 3.9, 3.252], [5.555, 11.607, 3.67], [8.374, 11.453, 8.479], [0.393, 6.387, 6.07], [9.028, 2.808, 12.312], [5.146, 8.828, 1.497], [1.24, 10.021, 0.205], [1.376, 0.843, 8.527], [2.244, 4.303, 8.19], [6.683, 12.035, 12.691], [2.322, 6.25, 2.095], [9.746, 7.475, 4.988], [6.01, 1.306, 9.538], [11.565, 0.06, 11.718], [13.105, 4.161, 11.632], [8.429, 0.205, 3.058]]}}, "run_times": ["a learned potential's quench at 0.5 K/ps in LAMMPS, 4 melts to a run, 4 runs (398 to 402 atoms): 4,725 to 7,957 s each on 4 vCPUs (AMD EPYC).", "a learned potential's quench of 6 small cells in LAMMPS (78 atoms): 178 s on 4 vCPUs (AMD EPYC).", "r²SCAN-D3 relaxation, 6 runs (78 to 80 atoms): 106 to 438 s each on 16 vCPUs (AMD EPYC, Intel Xeon).", "r²SCAN-D3 single point, 6 runs (78 to 80 atoms): 7 to 20 s each on 16 vCPUs (AMD EPYC, Intel Xeon).", "HSE06 single point, 6 runs (78 to 80 atoms): 25 to 78 s each on 16 vCPUs (AMD EPYC, Intel Xeon)."]}